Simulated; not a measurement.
{"formula": "Ba3Ca3Cr2N8", "space_group": "P2_12_12_1", "property": "effective masses", "method": {"name": "r²SCAN without spin–orbit coupling or phonons, as the bare bands' conductivity masses, averaged over each edge's carriers at 300 K", "program": "The DFT code and BoltzTraP2 26.3.1"}, "notes": ["A carrier's mass is the harmonic mean over directions.", "The distance to the next band is the least at one k-point, among the states within 0.1 eV of the edge.", "The remaining notes are on the crystal's structure and ground state.", "The gap in r²SCAN is typically 20 to 30% too narrow, by our tests."], "caution": "Some of these results are doubtful; see the notes after them.", "structure": {"cell": {"a": 9.392, "b": 10.01, "c": 11.464}, "sites": [["Ba", "4a", 0.0678, 0.0057, 0.3664], ["Ba", "4a", 0.0711, 0.5142, 0.6288], ["Ba", "4a", 0.1211, 0.7221, 0.8952], ["Ca", "4a", 0.1436, 0.2101, 0.1153], ["Ca", "4a", 0.2099, 0.6257, 0.3561], ["Ca", "4a", 0.2194, 0.1292, 0.6484], ["Cr", "4a", 0.036, 0.8447, 0.6275], ["Cr", "4a", 0.0433, 0.3453, 0.3598], ["N", "4a", 0.0541, 0.9791, 0.0852], ["N", "4a", 0.0693, 0.4643, 0.9357], ["N", "4a", 0.0712, 0.7414, 0.2165], ["N", "4a", 0.0761, 0.2418, 0.7912], ["N", "4a", 0.1229, 0.2565, 0.4729], ["N", "4a", 0.125, 0.7537, 0.5208], ["N", "4a", 0.165, 0.9121, 0.7209], ["N", "4a", 0.1726, 0.4018, 0.2629]], "relaxed_in": "r²SCAN", "starting_structure": "a guess, made by putting other elements into another crystal's structure, and relaxing or resizing it with learned potentials"}, "values": {"electron_mass_mₑ": 1.8, "electron_masses_by_direction_mₑ": {"along a": 0.99, "along b": 1.8, "along c": 7.5}, "electron_density_of_states_mass_mₑ": 3.0, "effective_density_of_conduction_states_at_300_K_per_cm3": 1.3e+20, "conduction_bottom_at": "Γ", "distance_to_the_next_conduction_band_eV": 0.0, "hole_mass_mₑ": 6.5, "hole_masses_by_direction_mₑ": {"along a": 4.2, "along c": 8.8, "along b": 8.9}, "hole_density_of_states_mass_mₑ": 7.0, "effective_density_of_valence_states_at_300_K_per_cm3": 4.6e+20, "valence_top_at": "Γ", "distance_to_the_next_valence_band_eV": 0.0}, "ground_state": {"method": "r²SCAN", "program": "dft", "energy_above_hull_meV_per_atom": 0, "magnetic_order": "none"}, "notes_on_the_results": {"on_the_method": {"known_error": "We have no test on bands as narrow as its holes', whose masses depend strongly on the functional, and whose real carriers often hop as small polarons."}}, "run_times": {"this_property": ["r²SCAN single point with band energies, 7 runs (64 atoms, 8 k-points): from 18 s (bands at 1 k-point) to 12 min (bands at 320 k-points) on 16 vCPUs, summing to 32 min.", "BoltzTraP2, band interpolation and Boltzmann transport (64 atoms, 20 bands, 374 irreducible k-points): 6 s on 4 vCPUs (AMD EPYC).", "Together these used 8.5 vCPU-hours."]}}